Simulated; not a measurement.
{"formula": "NaLaMgPoO6", "space_group": "P2_1/m", "property": "Bader charges", "method": {"name": "r²SCAN, with Bader's analysis of the density", "program": "our DFT code", "known_error": "In our tests on over 100 crystals, our DFT code's and VASP's mean charges of an element differed by 0.01 e in the median, and by about 0.3 e at most, in perchlorates, where our DFT code's match a calculation with all the electrons."}, "notes": ["A Bader charge is not an oxidation state: in a salt it's usually smaller, and in an alloy it also counts how the atoms share the space.", "Our own script averages the atoms' charges, and gives any maximum of the density on a bond between two like atoms of a non-metal or metalloid to those atoms.", "The values leave out spin–orbit coupling.", "The remaining notes are on the crystal's structure and ground state.", "Nearly all the compounds of Po from which the hull is built are copies of like elements' compounds, so a missing competing phase is likelier than usual."], "caution": "The crystal's structure or ground state is in some doubt; see the notes after the results.", "structure": {"cell": {"a": 5.683, "b": 5.665, "c": 8.001, "beta": 90.5}, "sites": [["Na", "2e", 0.223, 0.25, 0.0011], ["La", "2e", 0.2471, 0.25, 0.5033], ["Mg", "2e", 0.748, 0.25, 0.7634], ["Po", "2e", 0.7404, 0.25, 0.2373], ["O", "2e", 0.6412, 0.25, 1.0012], ["O", "2e", 0.8244, 0.25, 0.4956], ["O", "4f", 0.0137, 0.0035, 0.7776], ["O", "4f", 0.4957, 0.0038, 0.3111]], "relaxed_in": "r²SCAN", "starting_structure": "a guess, made by putting other elements into another crystal's structure, with its cell estimated from like compounds, by learned potentials and a fit to DFT's volumes"}, "values": {"mean_charges_e": {"Na": 0.89, "La": 2.18, "Mg": 1.77, "Po": 3.01, "O": -1.31}, "mean_basin_volumes_Å3": {"Na": 8.9, "La": 17.7, "Mg": 4.6, "Po": 11.5, "O": 14.3}}, "ground_state": {"method": "r²SCAN", "program": "our DFT code", "energy_above_hull_meV_per_atom": 10, "magnetic_order": "none"}, "notes_on_the_results": {"notes": ["The remaining notes are on the crystal's structure and ground state.", "Spin–orbit coupling narrows the gap in r²SCAN little, if at all. In our tests on such compounds of Pb, Bi or Po, that gap was typically 20 to 30% narrower than HSE06's, which may itself be too wide."]}, "run_times": {"this_property": ["Our DFT code, r²SCAN single point with Bader charges (20 atoms, 150 k-points): 15 s on 16 vCPUs (Intel Xeon)."]}}